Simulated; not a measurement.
{"formula": "Ag4B9Se9", "space_group": "P-1", "property": "Bader charges", "method": {"name": "r²SCAN, with Bader's analysis of the density", "program": "our DFT code", "known_error": "In our tests on over 100 crystals, our DFT code's and VASP's mean charges of an element differed by 0.01 e in the median, and by about 0.3 e at most, in perchlorates, where our DFT code's match a calculation with all the electrons."}, "notes": ["Sites are numbered by element in the order of the structure's list, and are given only where an element's atoms differ by 0.05 e or more.", "A Bader charge is not an oxidation state: in a salt it's usually smaller, and in an alloy it also counts how the atoms share the space.", "Our own script averages the atoms' charges, and gives any maximum of the density on a bond between two like atoms of a non-metal or metalloid to those atoms.", "The remaining notes are on the crystal's structure and ground state.", "r²SCAN puts Cu's and Ag's filled d levels too high, so such a compound's gap is typically 0.6 to 1.1 eV too narrow, and can close."], "structure": {"cell": {"a": 9.585, "b": 9.682, "c": 9.979, "alpha": 80.87, "beta": 84.36, "gamma": 86.18}, "sites": [["Ag", "2i", 0.0521, 0.4051, 0.1024], ["Ag", "2i", 0.391, 0.6179, 0.4934], ["Ag", "2i", 0.3922, 0.6076, 0.0501], ["Ag", "2i", 0.4001, 0.9117, 0.9065], ["B", "2i", 0.0491, 0.829, 0.5349], ["B", "2i", 0.0572, 0.9171, 0.3646], ["B", "2i", 0.0816, 0.9496, 0.644], ["B", "2i", 0.0927, 0.0939, 0.3715], ["B", "2i", 0.1092, 0.1153, 0.5423], ["B", "2i", 0.1666, 0.6631, 0.7748], ["B", "2i", 0.1728, 0.9569, 0.4806], ["B", "2i", 0.2959, 0.3107, 0.3684], ["B", "2i", 0.3442, 0.8483, 0.2568], ["Se", "2i", 0.1126, 0.6291, 0.5967], ["Se", "2i", 0.1545, 0.8314, 0.2079], ["Se", "2i", 0.1661, 0.8578, 0.8145], ["Se", "2i", 0.2198, 0.2117, 0.2332], ["Se", "2i", 0.2367, 0.5022, 0.8992], ["Se", "2i", 0.2444, 0.258, 0.5617], ["Se", "2i", 0.3756, 0.904, 0.4325], ["Se", "2i", 0.4313, 0.4502, 0.3031], ["Se", "2i", 0.488, 0.1845, 0.8655]], "relaxed_in": "r²SCAN", "starting_structure": "a guess, made by putting other elements into another crystal's structure, and relaxing or resizing it with learned potentials"}, "values": {"mean_charges_e": {"Ag": 0.35, "B": 0.47, "Se": -0.62}, "charges_of_unlike_sites_e": {"Ag1": 0.36, "Ag2": 0.36, "Ag3": 0.32, "Ag4": 0.37, "B1": 0.25, "B2": 0.26, "B3": 0.23, "B4": 0.22, "B5": 0.27, "B6": 0.83, "B7": 0.25, "B8": 0.98, "B9": 0.91, "Se1": -0.56, "Se2": -0.66, "Se3": -0.64, "Se4": -0.65, "Se5": -0.56, "Se6": -0.64, "Se7": -0.6, "Se8": -0.68, "Se9": -0.61}, "mean_basin_volumes_Å3": {"Ag": 23.6, "B": 7.2, "Se": 31.3}}, "ground_state": {"method": "r²SCAN", "program": "our DFT code", "energy_above_hull_meV_per_atom": 0, "magnetic_order": "none"}, "notes_on_the_results": {"notes": ["The basins leave out 3% of the cell, where the density is under 0.001 electrons per bohr³.", "The remaining notes are on the crystal's structure and ground state.", "The crystal's relaxation began in space group P1 with 44 atoms in the primitive cell, and ended within 0.03 Å of the higher symmetry of space group P-1."]}, "run_times": {"this_property": ["Our DFT code, r²SCAN single point with Bader charges (44 atoms, 48 k-points): 95 s on 16 vCPUs (AMD EPYC)."]}}